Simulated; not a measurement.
{"formula": "BaGeOF4", "space_group": "Pbcm", "property": "Raman spectrum", "method": {"name": "harmonic modes at Γ, from force constants, Born charges and Raman tensors by perturbation theory in r²SCAN, with Placzek's formula for a powder's areas at 532 nm and 300 K, off resonance", "program": "The DFT code, with our own scripts for the modes, their symmetries and their areas", "known_error": "In our tests on 40 insulators, half of 110 measured Raman lines were met within 1.4%, and nine in ten within 7%; the line of largest area was the one that is measured strongest in 8 of 10 crystals (whose spectra we took from memory), and no efficiency was set against a measured one."}, "notes": ["Strongest means of largest area. Widths aren't calculated, and a narrow line may stand taller.", "Only a few kinds of bond are examined in naming a mode's motion, so it may also stretch others.", "The remaining notes are on the crystal's structure and ground state.", "The gap of a halide in r²SCAN is typically 25 to 35% too narrow, by our tests."], "caution": "Some of these results are doubtful; see the notes after them.", "structure": {"cell": {"a": 5.304, "b": 13.34, "c": 5.34}, "sites": [["Ba", "4d", 0.2362, 0.1008, 0.25], ["Ge", "4d", 0.1994, 0.8234, 0.25], ["O", "4c", 0.941, 0.25, 0], ["F", "4d", 0.0809, 0.4093, 0.25], ["F", "4d", 0.4902, 0.2689, 0.25], ["F", "8e", 0.321, 0.5837, 0.517]], "relaxed_in": "r²SCAN", "starting_structure": "a guess, made by putting other elements into another crystal's structure, and relaxing or resizing it with learned potentials"}, "values": {"lines_allowed_by_symmetry": 42, "strongest_line_cm-1": 591, "strongest_line_percent_of_area": 27, "strongest_line_efficiency_1e-9_per_cm_per_sr": 31, "total_efficiency_1e-9_per_cm_per_sr": 120, "lines": [{"frequency_cm-1": 44, "symmetry": "Ag", "area_percent_of_strongest": null, "kinetic_energy_and_motion": "Ba 45%, Ge 27%, F 23%"}, {"frequency_cm-1": 49, "symmetry": "B2g", "area_percent_of_strongest": null, "kinetic_energy_and_motion": "Ge 34%, Ba 30%, F 27%"}, {"frequency_cm-1": 68, "symmetry": "B2g", "area_percent_of_strongest": "<1", "kinetic_energy_and_motion": "F 56%, Ba 41%"}, {"frequency_cm-1": 83, "symmetry": "B3g", "area_percent_of_strongest": "<1", "kinetic_energy_and_motion": "Ba 86%"}, {"frequency_cm-1": 87, "symmetry": "B1g", "area_percent_of_strongest": 2, "kinetic_energy_and_motion": "Ba 76%"}, {"frequency_cm-1": 92, "symmetry": "Ag", "area_percent_of_strongest": 9, "kinetic_energy_and_motion": "Ba 69%, F 18%"}, {"frequency_cm-1": 100, "symmetry": "B1g", "area_percent_of_strongest": 4, "kinetic_energy_and_motion": "Ba 80%"}, {"frequency_cm-1": 109, "symmetry": "B1g", "area_percent_of_strongest": "<1", "kinetic_energy_and_motion": "F 55%, Ba 24%, Ge 18%"}, {"frequency_cm-1": 116, "symmetry": "B2g", "area_percent_of_strongest": 2, "kinetic_energy_and_motion": "F 67%, O 27%"}, {"frequency_cm-1": 117, "symmetry": "Ag", "area_percent_of_strongest": 3, "kinetic_energy_and_motion": "Ba 59%, F 25%"}, {"frequency_cm-1": 122, "symmetry": "B3g", "area_percent_of_strongest": 4, "kinetic_energy_and_motion": "F 77%"}, {"frequency_cm-1": 136, "symmetry": "B1g", "area_percent_of_strongest": "<1", "kinetic_energy_and_motion": "Ge 43%, F 38%, Ba 16%"}, {"frequency_cm-1": 154, "symmetry": "B2g", "area_percent_of_strongest": 3, "kinetic_energy_and_motion": "F 60%, Ba 22%"}, {"frequency_cm-1": 164, "symmetry": "Ag", "area_percent_of_strongest": 11, "kinetic_energy_and_motion": "F 72%, Ba 23%"}, {"frequency_cm-1": 186, "symmetry": "B3g", "area_percent_of_strongest": 4, "kinetic_energy_and_motion": "F 93%"}, {"frequency_cm-1": 203, "symmetry": "B1g", "area_percent_of_strongest": 11, "kinetic_energy_and_motion": "F 69%, Ge 25%"}, {"frequency_cm-1": 221, "symmetry": "Ag", "area_percent_of_strongest": 30, "kinetic_energy_and_motion": "F 77%, Ge 20%"}, {"frequency_cm-1": 231, "symmetry": "B2g", "area_percent_of_strongest": 8, "kinetic_energy_and_motion": "F 77%"}, {"frequency_cm-1": 248, "symmetry": "B3g", "area_percent_of_strongest": "<1", "kinetic_energy_and_motion": "F 83%"}, {"frequency_cm-1": 262, "symmetry": "Ag", "area_percent_of_strongest": 20, "kinetic_energy_and_motion": "F 74%, Ge 23%"}, {"frequency_cm-1": 263, "symmetry": "B1g", "area_percent_of_strongest": 1, "kinetic_energy_and_motion": "F 80%"}, {"frequency_cm-1": 310, "symmetry": "B2g", "area_percent_of_strongest": 9, "kinetic_energy_and_motion": "F 73%, O 21%"}, {"frequency_cm-1": 321, "symmetry": "B3g", "area_percent_of_strongest": "<1", "kinetic_energy_and_motion": "F 89%"}, {"frequency_cm-1": 340, "symmetry": "B1g", "area_percent_of_strongest": 3, "kinetic_energy_and_motion": "F 71%, Ge 27%"}, {"frequency_cm-1": 345, "symmetry": "Ag", "area_percent_of_strongest": 6, "kinetic_energy_and_motion": "F 79%, Ge 17%"}, {"frequency_cm-1": 347, "symmetry": "B2g", "area_percent_of_strongest": 10, "kinetic_energy_and_motion": "F 49%, O 28%, Ge 23%"}, {"frequency_cm-1": 370, "symmetry": "B1g", "area_percent_of_strongest": "<1", "kinetic_energy_and_motion": "F 86%"}, {"frequency_cm-1": 379, "symmetry": "B3g", "area_percent_of_strongest": "<1", "kinetic_energy_and_motion": "F 48%, Ge 45%"}, {"frequency_cm-1": 386, "symmetry": "Ag", "area_percent_of_strongest": 13, "kinetic_energy_and_motion": "F 70%, Ge 29%"}, {"frequency_cm-1": 410, "symmetry": "B1g", "area_percent_of_strongest": 3, "kinetic_energy_and_motion": "F 94%; stretches Ge–F"}, {"frequency_cm-1": 415, "symmetry": "B3g", "area_percent_of_strongest": 2, "kinetic_energy_and_motion": "F 72%, O 27%; stretches Ge–F"}, {"frequency_cm-1": 418, "symmetry": "Ag", "area_percent_of_strongest": 13, "kinetic_energy_and_motion": "F 96%; stretches Ge–F"}, {"frequency_cm-1": 422, "symmetry": "B2g", "area_percent_of_strongest": 4, "kinetic_energy_and_motion": "F 87%; stretches Ge–F"}, {"frequency_cm-1": 448, "symmetry": "B1g", "area_percent_of_strongest": 6, "kinetic_energy_and_motion": "O 77%, F 17%"}, {"frequency_cm-1": 495, "symmetry": "B3g", "area_percent_of_strongest": "<1", "kinetic_energy_and_motion": "O 50%, Ge 26%, F 24%"}, {"frequency_cm-1": 512, "symmetry": "Ag", "area_percent_of_strongest": 80, "kinetic_energy_and_motion": "O 66%, Ge 24%"}, {"frequency_cm-1": 552, "symmetry": "B1g", "area_percent_of_strongest": "<1", "kinetic_energy_and_motion": "F 90%; stretches Ge–F"}, {"frequency_cm-1": 552, "symmetry": "Ag", "area_percent_of_strongest": 5, "kinetic_energy_and_motion": "F 70%, Ge 22%; stretches Ge–F"}, {"frequency_cm-1": 583, "symmetry": "B1g", "area_percent_of_strongest": 3, "kinetic_energy_and_motion": "F 71%, Ge 24%; stretches Ge–F"}, {"frequency_cm-1": 591, "symmetry": "Ag", "area_percent_of_strongest": 100, "kinetic_energy_and_motion": "F 86%; stretches Ge–F"}, {"frequency_cm-1": 699, "symmetry": "B2g", "area_percent_of_strongest": "<1", "kinetic_energy_and_motion": "O 87%; stretches Ge–O"}, {"frequency_cm-1": 851, "symmetry": "B1g", "area_percent_of_strongest": "<1", "kinetic_energy_and_motion": "O 92%; stretches Ge–O"}], "optical_modes_by_where_symmetry_allows_them": {"Raman": "12Ag + 13B1g + 9B2g + 8B3g", "infrared": "8B1u + 12B2u + 11B3u", "neither Raman nor infrared": "8Au"}, "mean_electronic_permittivity": 2.55}, "ground_state": {"method": "r²SCAN", "program": "dft", "energy_above_hull_meV_per_atom": 0, "magnetic_order": "none"}, "notes_on_the_results": {"notes": ["Its lines under 50 cm⁻¹ aren't counted among the strongest, in the shares or in the efficiencies. They lie close to the laser's own line, and their areas go nearly as the inverse square of an unsure frequency. As calculated, and in percent of the strongest line above 50 cm⁻¹, those areas are 2 at 44 and under 1 at 49 cm⁻¹.", "The line at 512 cm⁻¹ is 80% as strong as the strongest, so a small error could make them change places.", "In the vibration at 591 cm⁻¹, with the largest move of an atom taken as 0.1 Å, the first-order changes of length include 0.00 to +0.12 Å for Ge–F (1.80 to 1.88 Å long, and changing most at 1.80) and −0.09 to 0.00 Å for Ba–F (2.62 to 3.06 Å long, and changing most at 2.62).", "For the three strongest lines above 50 cm⁻¹, the sites with at least 15% of the kinetic energy are: F2 (63%) and F3 (22%) in the Ag line at 591 cm⁻¹; O (66%) and Ge (24%) in the Ag line at 512 cm⁻¹; F1 (64%) and Ge (20%) in the Ag line at 221 cm⁻¹. An element's sites are numbered in the structure's order.", "A separate calculation of its harmonic spectrum, by frozen waves, found no imaginary mode at its own wavevectors."]}, "run_times": {"this_property": ["r²SCAN DFPT Γ-point phonons, permittivity and Born charges with their ground state (28 atoms, 36 k-points, further k-points of its own for the field's response): 82 s on 16 vCPUs (Intel Xeon).", "r²SCAN DFPT Raman tensors and χ⁽²⁾ with their ground state (28 atoms, 18 k-points, 50-point k-mesh for the density and further k-points of its own for the field's response): 2.9 min on 16 vCPUs (Intel Xeon).", "Together these used 68 vCPU-minutes."]}}